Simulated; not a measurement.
{"material": "P-6m2 MoP(0001) on I4₁/a SrZnF₄(101)", "family": "metals on semiconductors and insulators", "design": {"substrate": "SrZnF4", "film": "MoP", "fit": 1}, "method": "One abrupt interface between two stoichiometric slabs in vacuum, at 0 K, with the film strained to the substrate. Indices are on the axes of each space group's standard setting. Each crystal was relaxed beforehand in r²SCAN+rVV10 in VASP. The learned potential PET-MAD ranked its faces and endings, and with D3 chose the arrangement, and but for magnetic metals and some other magnets set the film's thinning and inner displacements and each slab's far face, which DFT holds as they are. r²SCAN+rVV10 in our DFT code (PAW, 480 eV, dipole correction) relaxed up to 6 Å on each side of the interface, and the same atoms of each slab alone, for up to three pairs of endings. The values are those of the pair with the highest work of separation less the cost of its two cuts, which is the potential's less what the bare slabs gain in DFT. Band edges are those of the unstrained bulk crystals in HSE06, plus any spin–orbit shift from r²SCAN in VASP, lined up by the atoms' potentials in each slab's middle, and followed to the interface along any field there.", "check_against_measurements": {"summary": "The barriers were compared with published measurements on 249 pairs, whatever face was measured and with a pair's two barriers related by its measured gap, and were 0.45 eV off for electrons and 0.53 for holes (root mean square), with the largest misses on wide gaps. Their differences between two substrates under one metal beat predicting none, though for electrons only narrowly without the gaps of over 5 eV, but those between two metals on one substrate didn't: they were 0.44 eV off against 0.38, though 70% of those measured at 0.2 eV or more had the right sign. The works were compared with those of 62 pairs, mostly from liquid drops on ceramics or glass and then raised by 28% (the median by which the solid metals' calculated surface energies exceed their liquids' measured surface tensions), and were 0.76 J/m² too high on average, most of all on nitrides, SiC and diamond, and their differences were worse than predicting none (1.04 against 0.54 J/m²). The dipole is unchecked. Where two metals' barriers were calculated to differ by 0.65 eV or more, the measured difference was typically a third of that, so a ranking of metals is the calculation's, and may not hold in real contacts. The 25 electron barriers that were calculated at 0.6 eV or less, with 1.5 eV or more for holes, were 0.5 eV too low on average. About a fifth of the library was added after this comparison: most of its magnets, ordered alloys and semimetals, every crystal of over 24 atoms, and those with Pr, Nd or a noble gas. Eleven electron barriers with those metals, seven of them Cr's, were then 0.77 eV off, or 0.43 without Cr on BN, which was 2.2 eV too low. Three more were stopped unfinished.", "properties": {"electron barrier": {"bar": "missed, with an error in a change of substrate of 0.63 eV, against a bar of 0.40 and 1.31 for predicting no change", "least_change_taken_as_resolved": "0.65 eV"}, "hole barrier": {"bar": "missed, with an error in a change of substrate of 0.80 eV, against a bar of 0.40 and 1.71 for predicting no change", "least_change_taken_as_resolved": "0.8 eV"}}, "failed": {"a barrier's change between two metals on one substrate": "an error of 0.44 eV, against a bar of 0.40 and 0.38 for predicting no change", "work of separation": "an error in a change of 1.04 J/m², against a bar of 0.45 and 0.54 for predicting no change"}}, "known_limit": "Against measurements of liquid metals on crystals with a gap, this method's works of separation did worse than predicting no change. They are those of ideal, clean faces, and can be many times the measured ones, above all on diamond, SiC and nitrides. Our DFT code often warns that a k-mesh, which is shifted off Γ, lacks the crystal's symmetry. For 107 bulk crystals with that warning, the HSE06 gaps were within 0.1 eV of VASP's. Its effect on the slabs is untested.", "warnings": ["Nothing tests how far the two crystals would react in time, or whether this interface could be grown. Other faces, endings or oxygen contents can give very different values."], "caution": "Some of these results are doubtful; see the notes after them.", "substrate": {"formula": "SrZnF4", "space_group": "I4_1/a", "lattice_lengths_A": [5.427, 5.427, 11.55], "face": "(101)", "cells_in_the_ending": 1, "outer_planes_before_relaxing": "F, Zn at 0.4 Å, F at 0.8 Å, F at 1.2 Å", "on_the_relaxed_bare_face": "each element's outermost atom lies at a depth of 0.0 Å for F, 0.8 Å for Zn and 1.4 Å for Sr", "hse06_gap_eV": 7.66, "r2scan_rvv10_gap_without_spin_orbit_coupling_eV": 5.89, "spin_orbit_coupling_included": true, "bare_ionisation_energy_eV": 9.94, "bare_electron_affinity_eV": 2.29}, "film": {"formula": "MoP", "space_group": "P-6m2", "lattice_lengths_A": [3.229, 3.229, 3.18], "face": "(0001)", "cells_in_the_ending": 1, "outer_planes_before_relaxing": "Mo, P at 1.6 Å", "on_the_relaxed_bare_face": "each element's outermost atom lies at a depth of 0.0 Å for Mo and 1.4 Å for P", "note": "The lattice lengths are the unstrained crystal's, and the bare levels the strained film's.", "bare_work_function_eV": 4.26}, "fit": "8 cells of MoP(0001) on 2 of SrZnF₄(101), with [10-10] along [010], in 69.3 Å² and 160 atoms; the film is strained by −1.2% and −3.0% in the plane and +1.3% along its normal", "values": {"electron_barrier_eV": 1.61, "hole_barrier_eV": 6.05, "work_of_separation_J_per_m2": 1.72, "shortest_distance_across_A": 2.11, "interface_dipole_eV": 0.36}, "standard_errors": {}, "definitions": {"electron_barrier_eV": "The substrate's conduction edge less the Fermi level.", "hole_barrier_eV": "The Fermi level less the substrate's valence edge.", "work_of_separation_J_per_m2": "The energy to part the interface into two relaxed slabs, with the film still strained.", "shortest_distance_across_A": "The shortest distance between an atom of the substrate and one of the film.", "interface_dipole_eV": "How far joining raises the film's levels against the substrate's, from where a common vacuum level puts them."}, "search": ["the learned potential PET-MAD, with D3's dispersion, relaxed 32 placings of 2 pairs of endings, and has a work of separation of 1.71 J/m² for this one", "SrZnF₄ ends, before relaxing and in one cell of its face, in F, Zn at 0.4 Å, F at 0.8 Å, F at 1.2 Å", "MoP ends, before relaxing and in one cell of its face, in Mo, P at 1.6 Å"], "other_endings": ["in the same DFT with MoP ending in P, Mo at 1.6 Å, which ranks 0.87 J/m² behind: electron barrier 4.11 eV, hole barrier 3.55 eV, dipole −0.35 eV and work of separation 0.84 J/m², with a bare work function of 6.05 eV for MoP and P–F nearest across (its joined cell's furthest atom, of F, moved 1.89 Å; less sure, for a rearranged joined cell and the start of a reaction or of mixing)"], "bonding": "shortest distance across 2.11 Å (Mo–F, the film's atom first); contacts within 1.17 times their covalent radii and 0.7 Å of both atoms' shortest: Mo–F 10.1 per nm² at 2.11–2.44 Å, Mo–Zn 8.7 per nm² at 2.61–2.72 Å", "structure": {"cell_A": [[5.427, 0.0, 0.0], [0.0, 12.762, 0.0], [0.0, 0.0, 44.8]], "symbols": "F Zn F F Sr F F Sr F F Zn F F Zn F F Sr F F Sr F F Zn F F Zn F F Sr F F Sr F F Zn F F Zn F F Sr F F Sr F F Zn F F Zn F F Sr F F Sr F F Zn F F Zn F F Sr F F Sr F F Zn F F Zn F F Sr F F Sr F F Zn F F Zn F F Sr F F Sr F F Zn F P Mo P Mo P Mo P Mo P Mo P Mo P Mo P Mo P Mo P Mo P Mo P Mo P Mo P Mo P Mo P Mo P Mo P Mo P Mo P Mo P Mo P Mo P Mo P Mo P Mo P Mo P Mo P Mo P Mo P Mo P Mo P Mo", "substrate_atoms": 96, "positions_from_the_learned_potential_A": [[4.4, 0.72, 6.59], [5.37, 2.12, 7.36], [1.28, 3.64, 7.35], [4.2, 3.66, 7.59], [0.18, 5.72, 7.96], [1.43, 1.21, 8.22], [4.24, 1.17, 9.23], [2.67, 3.14, 9.32], [3.73, 5.38, 9.75], [0.99, 4.76, 10.1], [0.09, 0.46, 10.52], [1.32, 1.88, 10.95], [4.05, 3.1, 11.37], [0.0, 4.38, 11.73], [4.52, 0.29, 12.16], [4.52, 5.87, 12.54], [2.71, 1.77, 12.95], [1.37, 3.86, 12.98], [4.06, 3.44, 14.16], [2.71, 5.53, 14.18], [0.91, 1.43, 14.6], [3.62, 0.63, 14.98], [0.0, 2.92, 15.41], [1.37, 4.21, 15.81], [4.06, 5.39, 16.24], [2.71, 0.31, 16.64], [4.52, 2.59, 17.07], [1.8, 1.79, 17.45], [2.71, 4.07, 17.87], [1.37, 6.17, 17.89], [4.06, 5.75, 19.07], [5.43, 1.46, 19.09], [0.91, 3.74, 19.51], [3.62, 2.94, 19.89], [0.07, 5.35, 20.21], [3.84, 0.41, 20.83], [1.06, 1.52, 21.49], [2.86, 2.28, 21.48], [4.82, 4.95, 22.01], [2.28, 3.89, 22.4], [0.09, 12.57, 22.95], [3.88, 1.69, 23.16], [1.2, 1.45, 24.53], [0.28, 3.56, 23.69], [1.47, 5.17, 24.89], [4.23, 6.1, 24.87], [3.23, 1.48, 25.09], [3.71, 3.59, 24.9], [1.69, 7.1, 6.59], [2.65, 8.51, 7.36], [3.99, 10.02, 7.35], [1.49, 10.04, 7.59], [2.89, 12.1, 7.96], [4.15, 7.59, 8.22], [1.52, 7.55, 9.23], [5.38, 9.52, 9.32], [1.02, 11.76, 9.75], [3.7, 11.14, 10.1], [2.8, 6.84, 10.52], [4.04, 8.26, 10.95], [1.34, 9.48, 11.37], [2.71, 10.76, 11.73], [1.8, 6.67, 12.16], [1.8, 12.25, 12.54], [0.0, 8.15, 12.95], [4.08, 10.24, 12.98], [1.35, 9.82, 14.16], [5.43, 11.91, 14.18], [3.62, 7.81, 14.6], [0.91, 7.01, 14.98], [2.71, 9.3, 15.41], [4.08, 10.59, 15.81], [1.35, 11.77, 16.24], [0.0, 6.69, 16.64], [1.8, 8.97, 17.07], [4.52, 8.17, 17.45], [0.0, 10.45, 17.87], [4.08, 12.55, 17.89], [1.35, 12.13, 19.07], [2.71, 7.84, 19.09], [3.62, 10.12, 19.51], [0.91, 9.32, 19.89], [2.76, 11.6, 20.27], [1.57, 6.37, 20.76], [4.25, 7.47, 20.99], [0.03, 8.85, 21.53], [2.0, 11.47, 22.05], [4.62, 10.53, 22.15], [2.86, 6.31, 22.83], [1.76, 8.52, 22.33], [4.54, 8.24, 23.39], [2.84, 10.0, 23.84], [3.91, 12.12, 24.71], [1.1, 11.27, 24.84], [5.09, 8.05, 25.19], [1.79, 7.89, 24.82], [2.26, 3.16, 38.21], [4.08, 3.16, 36.58], [2.26, 3.16, 34.99], [4.07, 3.16, 33.37], [2.26, 3.15, 31.73], [4.06, 3.16, 30.13], [2.2, 3.16, 28.42], [4.03, 3.25, 26.99], [2.26, 6.35, 38.21], [4.08, 6.35, 36.58], [2.26, 6.35, 34.99], [4.07, 6.35, 33.37], [2.26, 6.35, 31.75], [4.09, 6.35, 30.16], [2.3, 6.36, 28.5], [4.09, 6.29, 27.0], [4.97, 4.75, 38.21], [1.36, 4.75, 36.58], [4.97, 4.76, 34.99], [1.36, 4.76, 33.37], [4.97, 4.75, 31.74], [1.37, 4.76, 30.16], [5.02, 4.76, 28.49], [1.39, 4.85, 26.96], [2.26, 9.54, 38.21], [4.08, 9.54, 36.58], [2.26, 9.54, 34.99], [4.07, 9.54, 33.37], [2.26, 9.54, 31.75], [4.08, 9.54, 30.17], [2.25, 9.6, 28.51], [4.1, 9.61, 27.1], [4.97, 7.94, 38.21], [1.36, 7.94, 36.58], [4.97, 7.95, 34.99], [1.36, 7.95, 33.37], [4.98, 7.94, 31.75], [1.38, 7.95, 30.16], [5.03, 7.92, 28.46], [1.52, 7.98, 27.0], [2.26, 12.73, 38.21], [4.08, 12.73, 36.58], [2.26, 12.73, 34.99], [4.07, 12.73, 33.37], [2.25, 12.76, 31.75], [4.06, 12.74, 30.14], [2.23, 12.74, 28.43], [4.05, 12.56, 26.96], [4.97, 11.13, 38.21], [1.36, 11.13, 36.58], [4.97, 11.14, 34.99], [1.36, 11.14, 33.37], [4.96, 11.14, 31.75], [1.37, 11.16, 30.18], [5.01, 11.15, 28.56], [1.31, 11.15, 26.96], [4.97, 1.56, 38.21], [1.36, 1.56, 36.58], [4.97, 1.57, 34.99], [1.36, 1.57, 33.37], [4.97, 1.57, 31.73], [1.34, 1.57, 30.12], [4.9, 1.55, 28.41], [1.27, 1.54, 26.94]], "relaxed_positions_A": [[4.4, 0.72, 6.59], [5.37, 2.12, 7.36], [1.28, 3.64, 7.35], [4.2, 3.66, 7.59], [0.18, 5.72, 7.96], [1.43, 1.21, 8.22], [4.24, 1.17, 9.23], [2.67, 3.14, 9.32], [3.73, 5.38, 9.75], [0.99, 4.76, 10.1], [0.09, 0.46, 10.52], [1.32, 1.88, 10.95], [4.05, 3.1, 11.37], [0.0, 4.38, 11.73], [4.52, 0.29, 12.16], [4.52, 5.87, 12.54], [2.71, 1.77, 12.95], [1.37, 3.86, 12.98], [4.06, 3.44, 14.16], [2.71, 5.53, 14.18], [0.91, 1.43, 14.6], [3.62, 0.63, 14.98], [0.0, 2.92, 15.41], [1.37, 4.21, 15.81], [4.06, 5.39, 16.24], [2.71, 0.31, 16.64], [4.52, 2.59, 17.07], [1.8, 1.79, 17.45], [2.71, 4.07, 17.87], [1.37, 6.17, 17.89], [4.06, 5.75, 19.07], [5.43, 1.46, 19.09], [0.91, 3.74, 19.51], [3.62, 2.94, 19.89], [0.04, 5.33, 20.27], [3.88, 0.36, 20.79], [1.13, 1.45, 21.39], [2.85, 2.32, 21.5], [4.76, 4.94, 22.04], [2.17, 3.93, 22.35], [0.11, 12.6, 22.96], [3.95, 1.76, 23.08], [1.28, 1.48, 24.49], [0.27, 3.6, 23.78], [1.5, 5.2, 24.89], [4.25, 6.11, 24.85], [3.26, 1.5, 25.08], [3.63, 3.57, 24.87], [1.69, 7.1, 6.59], [2.65, 8.51, 7.36], [3.99, 10.02, 7.35], [1.49, 10.04, 7.59], [2.89, 12.1, 7.96], [4.15, 7.59, 8.22], [1.52, 7.55, 9.23], [5.38, 9.52, 9.32], [1.02, 11.76, 9.75], [3.7, 11.14, 10.1], [2.8, 6.84, 10.52], [4.04, 8.26, 10.95], [1.34, 9.48, 11.37], [2.71, 10.76, 11.73], [1.8, 6.67, 12.16], [1.8, 12.25, 12.54], [0.0, 8.15, 12.95], [4.08, 10.24, 12.98], [1.35, 9.82, 14.16], [5.43, 11.91, 14.18], [3.62, 7.81, 14.6], [0.91, 7.01, 14.98], [2.71, 9.3, 15.41], [4.08, 10.59, 15.81], [1.35, 11.77, 16.24], [0.0, 6.69, 16.64], [1.8, 8.97, 17.07], [4.52, 8.17, 17.45], [0.0, 10.45, 17.87], [4.08, 12.55, 17.89], [1.35, 12.13, 19.07], [2.71, 7.84, 19.09], [3.62, 10.12, 19.51], [0.91, 9.32, 19.89], [2.75, 11.59, 20.3], [1.57, 6.35, 20.72], [4.29, 7.46, 20.93], [0.02, 8.86, 21.55], [1.97, 11.44, 22.04], [4.61, 10.55, 22.14], [2.81, 6.31, 22.88], [1.78, 8.53, 22.29], [4.48, 8.22, 23.32], [2.82, 10.01, 23.85], [3.87, 12.19, 24.66], [1.1, 11.29, 24.83], [5.04, 8.06, 25.17], [1.7, 7.89, 24.79], [2.26, 3.16, 38.21], [4.07, 3.16, 36.58], [2.26, 3.17, 34.98], [4.07, 3.17, 33.36], [2.25, 3.16, 31.73], [4.05, 3.16, 30.12], [2.19, 3.16, 28.4], [4.02, 3.25, 26.97], [2.26, 6.36, 38.21], [4.07, 6.36, 36.58], [2.26, 6.36, 34.98], [4.07, 6.36, 33.36], [2.26, 6.36, 31.74], [4.08, 6.35, 30.15], [2.29, 6.36, 28.47], [4.1, 6.28, 27.0], [4.97, 4.76, 38.21], [1.36, 4.76, 36.58], [4.97, 4.76, 34.98], [1.36, 4.76, 33.36], [4.96, 4.76, 31.74], [1.37, 4.76, 30.14], [5.0, 4.75, 28.47], [1.38, 4.85, 26.98], [2.26, 9.55, 38.21], [4.07, 9.55, 36.58], [2.26, 9.55, 34.98], [4.07, 9.55, 33.36], [2.25, 9.55, 31.74], [4.07, 9.55, 30.15], [2.24, 9.58, 28.46], [4.12, 9.63, 27.07], [4.97, 7.95, 38.21], [1.36, 7.95, 36.58], [4.97, 7.95, 34.98], [1.36, 7.95, 33.36], [4.97, 7.95, 31.74], [1.38, 7.95, 30.15], [5.02, 7.92, 28.44], [1.49, 7.96, 26.97], [2.26, 12.74, 38.21], [4.07, 12.74, 36.58], [2.26, 12.74, 34.98], [4.07, 12.74, 33.36], [2.25, 12.75, 31.74], [4.05, 12.75, 30.13], [2.21, 12.75, 28.41], [4.04, 12.59, 26.96], [4.97, 11.14, 38.21], [1.36, 11.14, 36.58], [4.97, 11.14, 34.98], [1.36, 11.15, 33.36], [4.96, 11.15, 31.74], [1.37, 11.16, 30.15], [5.0, 11.17, 28.54], [1.3, 11.14, 26.96], [4.97, 1.57, 38.21], [1.36, 1.57, 36.58], [4.97, 1.57, 34.98], [1.36, 1.57, 33.36], [4.96, 1.58, 31.73], [1.34, 1.57, 30.11], [4.89, 1.56, 28.39], [1.29, 1.55, 26.93]], "largest_force_eV_per_A": 0.027}, "notes_on_the_results": {"warnings": ["The joined cell has rearranged, moving an atom of F in SrZnF₄ by 1.4 Å, and another search could end elsewhere.", "The crystals have begun to react or mix, and the values include that. These atoms have lost at least half of their shortest bonds to their own crystal, and are bonded to the other: 1 F of SrZnF₄ (from Zn to Mo)."]}, "run_times": ["structure search with the learned potential PET-MAD and D3 (160 atoms): 426 s on 16 vCPUs (AMD EPYC).", "r²SCAN+rVV10 potentials and edges of a bulk crystal in our DFT code (12 atoms): 11 s on 16 vCPUs (Intel Xeon).", "HSE06 band edges of a bulk crystal in our DFT code (12 atoms): 19 s on 16 vCPUs (AMD EPYC).", "r²SCAN+rVV10 relaxation of a slab in our DFT code, 5 runs (64 to 160 atoms): 55 to 671 s each on 16 vCPUs (AMD EPYC, Intel Xeon).", "r²SCAN+rVV10 single point of a slab in our DFT code, 2 runs (160 atoms): 221 to 332 s each on 60 vCPUs (Intel Xeon).", "r²SCAN+rVV10 single point of a slab in our DFT code, 3 runs (64 to 96 atoms): 83 to 260 s each on 16 vCPUs (Intel Xeon)."]}